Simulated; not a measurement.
{"film": "amorphous In–Zn oxide (In:Zn = 2:1)", "defect": "one added Cl", "series": "Added Cl atoms in amorphous In–Zn oxide (In:Zn = 2:1), from site to site", "method": "Plane-wave PAW DFT in our DFT code, at the one k-point (¼, ¼, ¼) and at the film's own fixed lattice. r²SCAN found the structures, with the middle of a smooth cutoff at 330 eV in the searches and then at 540 eV. HSE06, DD-PBE0 and HISS are single points at those structures, at 510 eV. DD-PBE0 has 1/ε∞ = 0.246 of exact exchange, by the film's calculated ε∞, and HISS is a double range-separated hybrid. An even number of electrons was relaxed without spin, and then tested for a lower magnetic state in r²SCAN, but not in the hybrids. \"HSE06, relaxed\" is no single point, but has each structure converged again in HSE06. At each charge DFT relaxed starting structures about the site. Where a first round of those gave a form of the wanted sort, with an even number of electrons, a learned potential proposed more. The lowest form of that sort was taken, which needn't be the lowest in the cell. Where hops were searched, it then settled, step by step, into any lower minimum that it reaches with its charge kept, either over less than 0.2 eV or, if that minimum is no hop away, by a way no higher than its lowest hop. The film wasn't annealed about it. Only the ion Cl⁻ was searched, between the film's atoms or in the place of an O that it pushes out. The first starts lay within about 3.5 Å of the chosen O, and were followed wherever they relaxed to. A hop moves the defect by over 1.5 Å, or changes which anions are bonded to each other. It keeps its charge all the way, and in r²SCAN has a barrier back of at least 0.15 eV. Ways on which the charge leaves for a band weren't aimed at, and don't count. A move of under 2.5 Å counts only if the ion both loses a metal and gains one. Changing places with an O was hardly searched. A hop may only cross the void that it's in, and leaving that can take several times as much, so the lowest doesn't show how mobile it is. A hop's barrier is r²SCAN's highest saddle over the start, with no zero-point energy or correction for images. Where it has several, those within 0.1 eV of that one were tested too, and some lower ones, as where its prefactor is large. Its rate adds the waiting time over any of them that lengthens the wait by a quarter or more in some method. An untested one may still be the slowest. A rate is along that one way, and counts no time in any minimum but the start. A hop's end may fall further. A single hop may be undone, so these aren't the activation energies of diffusion. Climbing-image nudged elastic bands (NEBs) ran towards the likeliest neighbouring minima. A saddle was sought at each hump, and any that converged was relaxed down both sides, until saddles, or NEBs with no hump, joined the two ends, or a few rounds had run. The lowest hops found are given, with each sort of end in turn. Rates are from harmonic transition-state theory with quantum modes and no thermal expansion, times Skodje and Truhlar's tunnelling factor for a parabolic barrier. A prefactor is one saddle's rate divided by exp(−barrier/kT), so it includes the zero-point energy, which the barrier leaves out. Every method's rate has r²SCAN's prefactor, in which any other mode within 15 cm⁻¹ of zero counts as 15. The modes are the whole cell's, at the lower cutoff. Structures and charges are r²SCAN's. A way that was still unjoined after a few rounds of NEBs was dropped, unless those put it under every joined hop, in which case more were run. In, Ga and Zn count as bonded to O, F or N within 2.65, 2.35 and 2.5 Å, and to Cl within 0.35 more. Two anions are bonded within 2.1 Å, or 2.3 with Cl. A metal's count of O leaves out an added O₂. Its bond to O is broken or made if it passes that length by 0.15 Å on both sides.", "film's_making": "The film is modelled by 8 cubic, periodic and stoichiometric cells of 168 atoms, with no surface and no hydrogen of their own. A learned potential cooled each from a melt, at 30 K/ps from 1,900 to 700 K, at no pressure. Most compositions were cooled more slowly, but those like this one then tend to crystallise. r²SCAN relaxed the cells to zero pressure, though a cube keeps a shear stress of about 1 GPa, and aged them: it put a vacancy (neutral, and +2) or a proton at each O, or a hydride beside each metal atom, relaxed, undid that and relaxed again, and kept any form that was over 0.04 eV lower with no O–O or metal–metal bond. A wider search can still find lower ones. A sputtered or ALD film isn't made so, and its structure may differ.", "known_errors": "At 14 sites of seven such defects in two compositions, r²SCAN's search was repeated with about twice the starts and paths. Two, of F and Cl in an O's place, found lower starts and hadn't ended. Of the others' 14 lowest barriers, eight stayed within 0.05 eV, and six fell, by 3 to 23%, so a lower hop is often missed. Converged again in cells four times as large, in r²SCAN at the lower cutoff, 13 barriers moved by 0.06 eV (root mean square; 4% of their mean), and one of them by about 20%. Another, which moves 26 atoms, didn't converge there. At the same structures, 94 r²SCAN barriers, none of them O₂'s, differed in VASP by 0.05 eV (root mean square; 4% of their mean), and the oxide ion's by 9%. Against the RPA at the same structures, 131 barriers of F, Cl, N₂ and the oxide ion differed by 8% in r²SCAN, 4% in HSE06, 5% in DD-PBE0 and 14% in HISS (root mean squares, over their mean of 1.3 eV). These defects' prefactors weren't tested, and nor was the harmonic approximation.", "lab_check": "We know of no measured barrier or rate that is surely this defect's, so these values are unchecked.", "cell": {"atoms": "In48 Zn24 O96", "side_Å": 13.08, "film's_density_g/cm³": 6.48}, "site": "cell 8, site 105, an O that was chosen at random, apart from its cell's others", "charges": [{"charge": "−1", "start": {"it_is": "a chloride ion", "its_anions": [{"atom": "Cl", "its_metals_(and_how_many_O_each_has)": "Zn at 2.61 Å (4 O), In at 2.69 Å (5 O), In at 2.91 Å (6 O)", "Bader_charge_e": -0.71}]}, "search": "21 relaxations at neighbouring places, 49 NEBs and 13 saddles, some of which may be the same", "hops": [{"hop": "Cl moves to another place", "its_move_Å": 3.8, "its_metals": {"kept": "none", "lost": "In2Zn", "gained": "In2Zn"}, "saddles_on_the_way": 8, "at_the_highest": "a rearrangement on the way", "film's_change": {"furthest_move": "Cl by 3.80 Å", "move_over_0.5_Å": "1 Cl, 2 Zn, 9 O and 4 In", "bonds_broken": "6 In–O and 3 Zn–O", "bonds_made": "6 In–O and 3 Zn–O"}, "saddle": {"its_unstable_mode_moves_most": "O", "its_anions": [{"atom": "Cl", "its_metals_(and_how_many_O_each_has)": "Zn at 2.22 Å (3 O), In at 2.61 Å (5 O), In at 2.75 Å (4 O)", "Bader_charge_e": -0.66}], "moving_O's_metals": "Zn at 1.89 Å (4 O), Zn at 1.94 Å (5 O), In at 2.09 Å (5 O)", "atoms_within_3.5_Å_of_the_moving_O_xyz": "O 0.00 0.00 0.00; Zn -0.67 1.76 0.15; Zn 1.39 -1.23 0.56; In -1.26 -1.35 -0.99; O 0.31 -2.74 -0.47; O -0.16 -1.19 -2.69; In 0.20 0.79 -2.89; O -0.43 2.49 -1.72; O 0.65 2.78 1.08; O -3.05 -0.41 -0.81; O 2.58 -0.11 1.91; O -2.36 1.92 1.02; O 2.70 -1.56 -0.99; O 0.87 -2.44 2.18; Zn 2.09 1.72 2.04", "imaginary_wavenumber_cm⁻¹": 99}, "end": {"it_is": "a chloride ion", "its_anions": [{"atom": "Cl", "its_metals_(and_how_many_O_each_has)": "Zn at 2.21 Å (3 O), In at 2.54 Å (5 O), In at 2.93 Å (5 O)", "Bader_charge_e": -0.65}]}, "end_over_the_start_eV": {"r²SCAN": 2.21, "HSE06": 2.16, "DD-PBE0": 2.16, "HISS": 2.18, "HSE06, relaxed": 2.15}, "barrier_eV": {"r²SCAN": 2.4, "HSE06": 2.36, "DD-PBE0": 2.36, "HISS": 2.39, "HSE06, relaxed": 2.35}, "barrier's_range_across_methods": {"eV": 0.05, "percent_of_their_mean": 2}, "zero-point_change_eV": 0.05, "rates": {"100 °C": {"prefactor_THz": 0.18, "log10_of_the_rate_per_second": {"r²SCAN": -21.2, "HSE06": -20.6, "DD-PBE0": -20.6, "HISS": -21.1, "HSE06, relaxed": -20.5}, "range_in_decades": 0.7}, "250 °C": {"prefactor_THz": 0.23, "log10_of_the_rate_per_second": {"r²SCAN": -11.8, "HSE06": -11.4, "DD-PBE0": -11.4, "HISS": -11.7, "HSE06, relaxed": -11.3}, "range_in_decades": 0.5}, "400 °C": {"prefactor_THz": 0.25, "log10_of_the_rate_per_second": {"r²SCAN": -6.6, "HSE06": -6.3, "DD-PBE0": -6.3, "HISS": -6.5, "HSE06, relaxed": -6.2}, "range_in_decades": 0.4}}, "notes": ["Much of the cell rearranges on the way, so its barrier and prefactor may depend strongly on the cell's size."]}, {"hop": "Cl moves to another place", "its_move_Å": 2.46, "its_metals": {"kept": "Zn", "lost": "In2", "gained": "InZn"}, "saddles_on_the_way": 1, "film's_change": {"furthest_move": "O by 3.14 Å", "move_over_0.5_Å": "5 O, 1 Cl and 3 Zn", "bonds_broken": "2 In–O and 3 Zn–O", "bonds_made": "2 In–O and 3 Zn–O"}, "saddle": {"its_unstable_mode_moves_most": "O", "its_anions": [{"atom": "Cl", "its_metals_(and_how_many_O_each_has)": "Zn at 2.41 Å (3 O), Zn at 2.61 Å (4 O), In at 2.86 Å (6 O)", "Bader_charge_e": -0.71}], "moving_O's_metals": "Zn at 1.80 Å (4 O), Zn at 1.94 Å (5 O), Zn at 1.99 Å (4 O)", "atoms_within_3.5_Å_of_the_moving_O_xyz": "O 0.00 0.00 0.00; Zn -1.28 -1.15 -0.52; Zn 1.70 -0.28 -0.91; Zn 0.75 1.14 1.45; O -0.11 2.55 0.41; O 2.42 0.07 0.97; O 0.21 -0.76 -2.56; In -1.67 2.10 -1.03; O -2.76 -0.63 0.79; Cl -0.13 -0.91 2.80; O 2.08 1.61 -1.73; O -2.57 0.42 -1.83; Zn 1.99 -1.59 1.91", "imaginary_wavenumber_cm⁻¹": 59}, "end": {"it_is": "a chloride ion", "its_anions": [{"atom": "Cl", "its_metals_(and_how_many_O_each_has)": "Zn at 2.34 Å (4 O), Zn at 2.41 Å (3 O), In at 2.53 Å (5 O)", "Bader_charge_e": -0.68}]}, "end_over_the_start_eV": {"r²SCAN": 2.72, "HSE06": 2.66, "DD-PBE0": 2.68, "HISS": 2.66, "HSE06, relaxed": 2.65}, "barrier_eV": {"r²SCAN": 2.99, "HSE06": 2.97, "DD-PBE0": 2.98, "HISS": 3.0, "HSE06, relaxed": 2.98}, "barrier's_range_across_methods": {"eV": 0.02, "percent_of_their_mean": 1}, "zero-point_change_eV": 0.04, "rates": {"100 °C": {"prefactor_THz": 0.75, "log10_of_the_rate_per_second": {"r²SCAN": -28.5, "HSE06": -28.3, "DD-PBE0": -28.4, "HISS": -28.6, "HSE06, relaxed": -28.3}, "range_in_decades": 0.3}, "250 °C": {"prefactor_THz": 0.97, "log10_of_the_rate_per_second": {"r²SCAN": -16.8, "HSE06": -16.7, "DD-PBE0": -16.7, "HISS": -16.9, "HSE06, relaxed": -16.7}, "range_in_decades": 0.2}, "400 °C": {"prefactor_THz": 1.1, "log10_of_the_rate_per_second": {"r²SCAN": -10.4, "HSE06": -10.2, "DD-PBE0": -10.3, "HISS": -10.4, "HSE06, relaxed": -10.2}, "range_in_decades": 0.2}}}], "barriers_of_the_other_hops_that_were_found,_in_r²SCAN_at_the_lower_cutoff_eV": [3.03]}], "note_on_the_runs": "A run of rough relaxations has up to four, with the time of all and the steps of the longest.", "run_times": ["rough r²SCAN relaxations of a search, in our DFT code, 6 runs (169 atoms): 200 to 896 s each on 4 vCPUs (AMD EPYC, AMD EPYC 9755).", "rough r²SCAN bands, with their saddles and descents, in our DFT code, 49 runs (169 atoms): 142 to 2,739 s each on 4 vCPUs (AMD EPYC, AMD EPYC 9755, Intel Xeon).", "r²SCAN saddle search and single point, in our DFT code, 2 runs (169 atoms): 347 to 409 s each on 8 vCPUs (AMD EPYC 9755, Intel Xeon).", "single points in HSE06, DD-PBE0, HISS, with the search for lower states, in our DFT code, 4 runs (169 atoms): 39 to 45 s each on one H100.", "HSE06 saddle search and single point, in our DFT code, 2 runs (169 atoms): 30 to 31 s each on one H100.", "r²SCAN relaxation and single point, in our DFT code, 2 runs (169 atoms): 176 to 280 s each on 8 vCPUs (AMD EPYC, Intel Xeon).", "HSE06 relaxation and single point, in our DFT code, 2 runs (169 atoms): 23 s each on one H100.", "the whole cell's rough r²SCAN force constants, by finite differences, in our DFT code, 3 runs (169 atoms): 190 to 245 s each on one H100."]}